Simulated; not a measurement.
{"reaction": "RuH2(PF3)3 + CH3OH → RuH3(CH3O)(PF3)3", "what": "Oxidative addition in the gas: the metal inserts into the O–H bond of CH3OH.", "about": "One reaction of two uncharged molecules in the gas. The first is a precursor for atomic layer or chemical vapour deposition, a fragment of one or the product of its earlier exchanges, and the other a co-reactant, etchant, by-product or radical that it may meet. Such reactions run where doses overlap, and are only analogues of those on a surface. The reaction was listed by rule, so the same pair may react faster in another way, and its molecules may never have been made. Each is taken as a monomer, though some, such as BH3 and many of Al's, dimerise. Formulas show which atoms are joined, and no multiple bonds.", "method": {"program": "PySCF 2.15.1, in Gaussian basis sets with density fitting. Elements beyond Kr have scalar-relativistic core potentials, and lighter ones no relativity.", "search": "The learned potential OrbMol-v2 searched each molecule's shapes, conformers and spins. It sought the path from random guesses with the bonds half made, and by drawing the free molecules together, and followed each saddle down on both sides. Isomers of one complex are taken to interconvert freely.", "structures": "The lowest few forms of each molecule and the lowest path's saddles were relaxed in ωB97X-D3(BJ), in def2-TZVP with def2-SVP on C and H. So were that path's intermediates, and the reactants' complex and the deepest one where the potential binds them by over 34 kJ/mol, in one whole spin. That functional also gave the harmonic vibrations (by finite differences), the dipoles, the Mayer bond orders and the Hirshfeld charges, whose free atoms are spherical, spin-restricted Hartree–Fock ones.", "energies": "Single points on those structures in def2-TZVPD, with no counterpoise correction. ωB97M-V is the main method, and each molecule has the spin that is lowest in it. Open shells are unrestricted, and so is a singlet saddle, pair's complex or molecule with a partly filled d shell, where ωB97X-D3(BJ) finds that lower. Those states were tested for stability only in that functional, from which the others start. The d⁰ molecules of Cr, Ru and Os were tested too, unless a doubt says otherwise, but are taken as open shells only where all four functionals prefer that by 8 kJ/mol or more, since exact exchange favours it. Other singlet molecules are restricted and untested. r²SCAN has no exact exchange, and usually puts barriers too low. Spin–orbit coupling is left out, but for the levels of free O, OH and halogen atoms, which are from separate first-order PBE0 runs in our DFT code.", "thermal_terms": "Ideal gases at 1 bar, of rigid rotors with unscaled harmonic vibrations, each in one conformer. The entropy of modes under about 100 cm⁻¹ is damped by Grimme's formula. All the methods share these terms."}, "known_errors": ["Against measurements on small molecules, ωB97M-V missed three of our five marks. Its reaction enthalpies are off by 7 kJ/mol on average (8%) in 27 cases with no transition metal, which passed, and by 20 (24%) in 14 with one, which missed. Its 16 rates of abstraction are off threefold on average, which passed. Its 12 other rates are off twentyfold, and their changes between like cases by 106%, which missed. The worst are its only two of transition metals: Ti(NMe2)4 with NH3 is ten million times too slow, for no known reason, and Fe(CO)4 with H2, which changes spin, 20,000 times too fast. Its 20 activation energies are off by 7 kJ/mol (42%), which missed. In that order CCSD(T), which lacks that Ti case, is off by 6%, 16%, elevenfold, eightfold and 21%. Four more cases have no calculated rate. Nearly all the rates are of silanes and germanes, and none is of Mo, W, Ru, Rh or Ir, nor of an exchange between centres, a silylation, an addition to an oxo or a transfer of O.", "In 47 random cases with a rate, most of them small, a separate search from other random starts gave one over ten times higher in 1 (2%), by 300,000 times, and over ten times lower in 2.", "DFT refines only the potential's lowest saddle for a stage, unless that fails. "], "caution": "Some of these results are doubtful; see the notes after them.", "molecules": {"RuH2(PF3)3": {"spin": "singlet", "charges_e": ["Ru +0.06"], "dipole_D": 1.02, "symmetry_number": 1}, "CH3OH": {"spin": "singlet", "reacting_bonds": ["O–H 0.96 Å, order 0.98"], "charges_e": ["O -0.26"], "dipole_D": 1.78, "symmetry_number": 1}, "RuH3(CH3O)(PF3)3": {"spin": "quintet", "reacting_bonds": ["Ru–O 1.91 Å, order 0.91", "Ru–H 1.72 Å, order 0.70"], "charges_e": ["Ru +0.30"], "dipole_D": 1.82, "symmetry_number": 1}}, "the_parted_bond_in_the_product": "O–H 2.86 Å, order 0.00", "reaction_enthalpy_at_298_K_kJ_mol": {"ωB97M-V": 529.7, "PW6B95-D3(BJ)": 522.6, "PBE0-D3(BJ)": 524.6, "r²SCAN-D4": 484.8, "range": "44.9 kJ/mol, 9% of their mean size", "signs": "agree"}, "of_which_zero_point_kJ_mol": -22.2, "reaction_entropy_at_298_K_J_mol_K": -96.4, "ωB97M-V_reaction_free_energy_at_1_bar_kJ_mol": {"100 °C": 567.6, "200 °C": 579.8, "300 °C": 592.0, "400 °C": 604.3}, "paths": [{"whole_spin": "singlet", "tries": 240, "path": "None was found, which doesn't show that the reaction is slow.", "lowest_complexes_found": [{"what": "the reactants' complex", "enthalpy_over_the_free_reactants_at_298_K_kJ_mol": {"ωB97M-V": -88.7, "PW6B95-D3(BJ)": -76.3, "PBE0-D3(BJ)": -77.7, "r²SCAN-D4": -90.8, "range": "14.5 kJ/mol, 17% of their mean size", "signs": "agree"}, "entropy_at_298_K_J_mol_K": -168.3, "parting": ["O–H 0.96 Å, order 0.94"], "forming": ["Ru–O 2.22 Å, order 0.31", "Ru–H 2.67 Å, order 0.00"], "charge_on_the_first_reactants_atoms_e": -0.2}]}, {"whole_spin": "quintet", "tries": 240, "path": "None was found, which doesn't show that the reaction is slow."}], "doubts": ["Some of these results are doubtful; see the notes after them."], "notes_on_the_results": {"caution": ["No singlet minimum was found for RuH3(CH3O)(PF3)3. In ωB97X-D3(BJ) every such start rearranged, the best to a form at least 616 kJ/mol lower, in which a new O–P bond has formed and a new H–H bond has formed. So the values below are for a high-lying quintet, and not for what the pair would really form."], "doubts": ["In ωB97X-D3(BJ) RuH3(CH3O)(PF3)3 has a singlet form at least 616 kJ/mol lower, in which a new O–P bond has formed and a new H–H bond has formed, so it may not last."]}, "run_times": ["search over shapes, conformers and spins, with the learned potential OrbMol-v2, 3 runs (6 to 21 atoms): 12 to 133 s each on 4 vCPUs (AMD EPYC, Intel Xeon).", "ωB97X-D3(BJ) relaxations and vibrations, and single points in four functionals, in PySCF, 2 runs (15 to 21 atoms): 2,512 to 9,585 s each on 32 vCPUs (AMD EPYC).", "ωB97X-D3(BJ) relaxations and vibrations, and single points in four functionals, in PySCF (6 atoms): 31 s on 4 vCPUs (AMD EPYC).", "search for a reaction's path, with the learned potential OrbMol-v2, 4 runs (21 atoms): 531 to 2,212 s each on 16 vCPUs (AMD EPYC, Intel Xeon).", "ωB97X-D3(BJ) relaxation of a complex, its vibrations, and single points in four functionals, in PySCF (21 atoms): 5,300 s on 32 vCPUs (AMD EPYC)."]}